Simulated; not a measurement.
{"material": "Im-3m Fe(100) on C2/c CaAl₄O₇(100)", "family": "metals on semiconductors and insulators", "design": {"substrate": "CaAl4O7", "film": "Fe", "fit": 1}, "method": "One abrupt interface between two stoichiometric slabs in vacuum, at 0 K, with the film strained to the substrate. Indices are on the axes of each space group's standard setting. Each crystal was relaxed beforehand in r²SCAN+rVV10 in VASP. The learned potential PET-MAD ranked its faces and endings, and with D3 chose the arrangement, and but for magnetic metals and some other magnets set the film's thinning and inner displacements and each slab's far face, which DFT holds as they are. r²SCAN+rVV10 in our DFT code (PAW, 480 eV, dipole correction) relaxed up to 6 Å on each side of the interface, and the same atoms of each slab alone, for up to three pairs of endings. The values are those of the pair with the highest work of separation less the cost of its two cuts, which is the potential's less what the bare slabs gain in DFT. Band edges are those of the unstrained bulk crystals in HSE06, plus any spin–orbit shift from r²SCAN in VASP, lined up by the atoms' potentials in each slab's middle, and followed to the interface along any field there.", "check_against_measurements": {"summary": "The barriers were compared with published measurements on 249 pairs, whatever face was measured and with a pair's two barriers related by its measured gap, and were 0.45 eV off for electrons and 0.53 for holes (root mean square), with the largest misses on wide gaps. Their differences between two substrates under one metal beat predicting none, though for electrons only narrowly without the gaps of over 5 eV, but those between two metals on one substrate didn't: they were 0.44 eV off against 0.38, though 70% of those measured at 0.2 eV or more had the right sign. The works were compared with those of 62 pairs, mostly from liquid drops on ceramics or glass and then raised by 28% (the median by which the solid metals' calculated surface energies exceed their liquids' measured surface tensions), and were 0.76 J/m² too high on average, most of all on nitrides, SiC and diamond, and their differences were worse than predicting none (1.04 against 0.54 J/m²). The dipole is unchecked. Where two metals' barriers were calculated to differ by 0.65 eV or more, the measured difference was typically a third of that, so a ranking of metals is the calculation's, and may not hold in real contacts. The 25 electron barriers that were calculated at 0.6 eV or less, with 1.5 eV or more for holes, were 0.5 eV too low on average. About a fifth of the library was added after this comparison: most of its magnets, ordered alloys and semimetals, every crystal of over 24 atoms, and those with Pr, Nd or a noble gas. Eleven electron barriers with those metals, seven of them Cr's, were then 0.77 eV off, or 0.43 without Cr on BN, which was 2.2 eV too low. Three more were stopped unfinished.", "properties": {"electron barrier": {"bar": "missed, with an error in a change of substrate of 0.63 eV, against a bar of 0.40 and 1.31 for predicting no change", "least_change_taken_as_resolved": "0.65 eV"}, "hole barrier": {"bar": "missed, with an error in a change of substrate of 0.80 eV, against a bar of 0.40 and 1.71 for predicting no change", "least_change_taken_as_resolved": "0.8 eV"}}, "failed": {"a barrier's change between two metals on one substrate": "an error of 0.44 eV, against a bar of 0.40 and 0.38 for predicting no change", "work of separation": "an error in a change of 1.04 J/m², against a bar of 0.45 and 0.54 for predicting no change"}}, "known_limit": "An outer plane is only partly filled on CaAl₄O₇(100) (which keeps CaO of a plane of Ca₂O₂). Such a face's bare levels may be far from a real surface's, and so may the line-up where the crystals hardly bond. Against measurements of liquid metals on crystals with a gap, this method's works of separation did worse than predicting no change. They are those of ideal, clean faces, and can be many times the measured ones, above all on diamond, SiC and nitrides.", "warnings": ["Nothing tests whether the two crystals would react, or whether this interface could be grown. Other faces, endings or oxygen contents can give very different values."], "caution": "Some of these results are doubtful; see the notes after them.", "substrate": {"formula": "CaAl4O7", "space_group": "C2/c", "lattice_lengths_A": [12.825, 8.862, 5.441], "face": "(100)", "cells_in_the_ending": 1, "outer_planes_before_relaxing": "CaO, Al₂O₄ at 1.4 Å, Al₂ at 2.0 Å, O₂ at 2.4 Å", "hse06_gap_eV": 5.88, "r2scan_rvv10_gap_without_spin_orbit_coupling_eV": 4.73, "spin_orbit_coupling_included": false, "bare_ionisation_energy_eV": 6.98, "bare_electron_affinity_eV": 1.11}, "film": {"formula": "Fe", "space_group": "Im-3m", "lattice_lengths_A": [2.855, 2.855, 2.855], "face": "(100)", "cells_in_the_ending": 1, "outer_planes_before_relaxing": "Fe, Fe at 1.4 Å, Fe at 2.9 Å", "note": "The lattice lengths are the unstrained crystal's, and the bare levels the strained film's.", "bare_work_function_eV": 3.87}, "fit": "6 cells of Fe(100) on 1 of CaAl₄O₇(100), with [001] along [001], in 48.2 Å² and 126 atoms; the film is strained by +3.5% and −4.7% in the plane and +0.7% along its normal", "values": {"electron_barrier_eV": 1.46, "hole_barrier_eV": 4.41, "work_of_separation_J_per_m2": 1.09, "shortest_distance_across_A": 1.9, "interface_dipole_eV": 1.3}, "standard_errors": {}, "definitions": {"electron_barrier_eV": "The substrate's conduction edge less the Fermi level.", "hole_barrier_eV": "The Fermi level less the substrate's valence edge.", "work_of_separation_J_per_m2": "The energy to part the interface into two relaxed slabs, with the film still strained.", "shortest_distance_across_A": "The shortest distance between an atom of the substrate and one of the film.", "interface_dipole_eV": "How far joining raises the film's levels against the substrate's, from where a common vacuum level puts them."}, "search": ["the learned potential PET-MAD, with D3's dispersion, relaxed 32 placings, and has a work of separation of 2.15 J/m² for this one", "CaAl₄O₇ ends, before relaxing and in one cell of its face, in CaO, Al₂O₄ at 1.4 Å, Al₂ at 2.0 Å, O₂ at 2.4 Å", "the potential has no spin, and was given Cr in place of Fe", "in the search, ferromagnetic Fe kept its bulk's structure throughout"], "other_endings": [], "bonding": "shortest distance across 1.90 Å (Fe–O, the film's atom first); contacts within 1.17 times their covalent radii and 0.7 Å of both atoms' shortest: Fe–O 8.3 per nm² at 1.90–2.26 Å, Fe–Al 2.1 per nm² at 2.84 Å, Fe–Ca 4.1 per nm² at 3.17–3.58 Å", "structure": {"cell_A": [[5.441, 0.0, 0.0], [0.0, 8.862, 0.0], [0.0, 0.0, 44.8]], "symbols": "Ca O O O O O Al Al Al Al O O O O Al Al Al Al O O O O Ca Ca O O O O O O Al Al Al Al O O O O Al Al Al Al O O O O Ca Ca O O O O O O Al Al Al Al O O O O Al Al Al Al O O O O Ca O Fe Fe Fe Fe Fe Fe Fe Fe Fe Fe Fe Fe Fe Fe Fe Fe Fe Fe Fe Fe Fe Fe Fe Fe Fe Fe Fe Fe Fe Fe Fe Fe Fe Fe Fe Fe Fe Fe Fe Fe Fe Fe Fe Fe Fe Fe Fe Fe Fe Fe Fe Fe Fe Fe", "substrate_atoms": 72, "positions_from_the_learned_potential_A": [[4.06, 6.54, 7.64], [3.19, 8.64, 7.23], [0.12, 5.06, 8.28], [3.0, 4.48, 8.05], [2.23, 6.87, 8.92], [4.98, 2.26, 8.12], [1.89, 8.49, 8.49], [4.22, 0.77, 8.3], [1.7, 5.21, 8.91], [4.45, 3.76, 8.7], [0.09, 8.49, 8.95], [2.78, 0.88, 9.39], [1.53, 4.71, 10.6], [4.25, 3.86, 10.54], [0.11, 8.08, 10.84], [2.83, 0.8, 11.12], [5.41, 4.89, 11.45], [2.74, 3.84, 11.52], [4.89, 6.55, 11.34], [2.26, 2.24, 11.84], [1.69, 8.39, 11.52], [4.46, 0.39, 11.56], [0.4, 1.71, 12.98], [3.12, 7.16, 12.98], [0.4, 4.14, 12.98], [3.12, 4.72, 12.98], [1.82, 0.47, 14.39], [4.54, 8.4, 14.39], [4.12, 2.26, 14.44], [1.4, 6.6, 14.44], [3.6, 3.91, 14.45], [0.88, 4.95, 14.45], [3.44, 0.77, 14.98], [0.72, 8.1, 14.98], [2.04, 3.93, 15.34], [4.76, 4.94, 15.34], [3.33, 0.5, 16.75], [0.61, 8.36, 16.75], [1.93, 3.66, 17.11], [4.65, 5.2, 17.11], [1.76, 0.52, 17.64], [4.48, 8.34, 17.64], [1.25, 2.17, 17.66], [3.97, 6.69, 17.66], [3.54, 3.96, 17.71], [0.82, 4.9, 17.71], [2.24, 6.14, 19.12], [4.96, 2.73, 19.12], [2.24, 8.57, 19.12], [4.96, 0.29, 19.12], [3.7, 4.89, 20.41], [1.02, 4.05, 20.37], [0.54, 6.73, 20.89], [3.23, 2.2, 20.52], [0.06, 8.41, 20.61], [2.76, 0.57, 20.58], [5.26, 5.11, 21.08], [2.58, 3.7, 21.06], [3.98, 8.6, 21.54], [1.25, 0.48, 21.64], [5.29, 4.44, 22.73], [2.53, 3.91, 22.82], [3.91, 8.03, 23.24], [1.17, 0.73, 23.46], [3.84, 4.8, 23.78], [1.08, 3.85, 23.9], [3.59, 6.37, 22.97], [1.02, 2.19, 24.35], [5.4, 8.44, 23.97], [2.53, 8.66, 24.02], [1.34, 6.75, 23.14], [1.25, 5.37, 24.72], [2.57, 8.29, 37.57], [3.93, 6.81, 36.13], [2.57, 8.29, 34.69], [3.93, 6.81, 33.26], [2.57, 8.29, 31.82], [3.93, 6.81, 30.38], [2.57, 8.29, 28.95], [3.93, 6.81, 27.51], [2.57, 8.29, 26.07], [2.57, 5.33, 37.57], [3.93, 3.86, 36.13], [2.57, 5.33, 34.69], [3.93, 3.86, 33.26], [2.57, 5.33, 31.82], [3.93, 3.86, 30.38], [2.57, 5.33, 28.95], [3.93, 3.86, 27.51], [2.57, 5.33, 26.07], [2.57, 2.38, 37.57], [3.93, 0.9, 36.13], [2.57, 2.38, 34.69], [3.93, 0.9, 33.26], [2.57, 2.38, 31.82], [3.93, 0.9, 30.38], [2.57, 2.38, 28.95], [3.93, 0.9, 27.51], [2.57, 2.38, 26.07], [5.29, 8.29, 37.57], [1.21, 6.81, 36.13], [5.29, 8.29, 34.69], [1.21, 6.81, 33.26], [5.29, 8.29, 31.82], [1.21, 6.81, 30.38], [5.29, 8.29, 28.95], [1.21, 6.81, 27.51], [5.29, 8.29, 26.07], [5.29, 5.33, 37.57], [1.21, 3.86, 36.13], [5.29, 5.33, 34.69], [1.21, 3.86, 33.26], [5.29, 5.33, 31.82], [1.21, 3.86, 30.38], [5.29, 5.33, 28.95], [1.21, 3.86, 27.51], [5.29, 5.33, 26.07], [5.29, 2.38, 37.57], [1.21, 0.9, 36.13], [5.29, 2.38, 34.69], [1.21, 0.9, 33.26], [5.29, 2.38, 31.82], [1.21, 0.9, 30.38], [5.29, 2.38, 28.95], [1.21, 0.9, 27.51], [5.29, 2.38, 26.07]], "relaxed_positions_A": [[4.06, 6.54, 7.64], [3.19, 8.64, 7.23], [0.12, 5.06, 8.28], [3.0, 4.48, 8.05], [2.23, 6.87, 8.92], [4.98, 2.26, 8.12], [1.89, 8.49, 8.49], [4.22, 0.77, 8.3], [1.7, 5.21, 8.91], [4.45, 3.76, 8.7], [0.09, 8.49, 8.95], [2.78, 0.88, 9.39], [1.53, 4.71, 10.6], [4.25, 3.86, 10.54], [0.11, 8.08, 10.84], [2.83, 0.8, 11.12], [5.41, 4.89, 11.45], [2.74, 3.84, 11.52], [4.89, 6.55, 11.34], [2.26, 2.24, 11.84], [1.69, 8.39, 11.52], [4.46, 0.39, 11.56], [0.4, 1.71, 12.98], [3.12, 7.16, 12.98], [0.4, 4.14, 12.98], [3.12, 4.72, 12.98], [1.82, 0.47, 14.39], [4.54, 8.4, 14.39], [4.12, 2.26, 14.44], [1.4, 6.6, 14.44], [3.6, 3.91, 14.45], [0.88, 4.95, 14.45], [3.44, 0.77, 14.98], [0.72, 8.1, 14.98], [2.04, 3.93, 15.34], [4.76, 4.94, 15.34], [3.33, 0.5, 16.75], [0.61, 8.36, 16.75], [1.93, 3.66, 17.11], [4.65, 5.2, 17.11], [1.76, 0.52, 17.64], [4.48, 8.34, 17.64], [1.25, 2.17, 17.66], [3.97, 6.69, 17.66], [3.54, 3.96, 17.71], [0.82, 4.9, 17.71], [2.24, 6.14, 19.12], [4.96, 2.73, 19.12], [2.24, 8.57, 19.12], [4.96, 0.29, 19.12], [3.74, 4.87, 20.42], [1.0, 4.05, 20.46], [0.49, 6.77, 20.77], [3.14, 2.17, 20.32], [-0.07, 8.41, 20.65], [2.62, 0.57, 20.59], [5.29, 5.2, 21.13], [2.62, 3.65, 20.99], [3.82, 8.56, 21.55], [1.09, 0.55, 21.61], [5.33, 4.75, 22.88], [2.69, 3.55, 22.73], [3.6, 7.98, 23.21], [0.88, 0.66, 23.42], [3.65, 4.76, 23.87], [1.12, 3.67, 23.59], [3.2, 6.32, 23.14], [0.45, 2.18, 24.09], [5.1, 8.38, 23.98], [2.27, 8.71, 24.07], [1.07, 6.6, 24.07], [1.96, 4.67, 24.74], [2.33, 8.27, 37.85], [3.69, 6.8, 36.41], [2.33, 8.27, 34.98], [3.69, 6.8, 33.54], [2.33, 8.27, 32.1], [3.69, 6.81, 30.65], [2.33, 8.27, 29.17], [3.72, 6.84, 27.67], [2.34, 8.47, 26.29], [2.33, 5.32, 37.85], [3.69, 3.84, 36.41], [2.33, 5.32, 34.98], [3.69, 3.84, 33.54], [2.33, 5.32, 32.1], [3.69, 3.85, 30.66], [2.32, 5.36, 29.2], [3.71, 3.77, 27.87], [2.36, 5.18, 26.52], [2.33, 2.36, 37.85], [3.69, 0.89, 36.41], [2.33, 2.36, 34.98], [3.69, 0.89, 33.54], [2.33, 2.36, 32.1], [3.69, 0.87, 30.66], [2.33, 2.33, 29.25], [3.72, 0.92, 27.76], [2.37, 2.39, 26.42], [5.05, 8.27, 37.85], [0.97, 6.8, 36.41], [5.05, 8.27, 34.98], [0.97, 6.8, 33.54], [5.05, 8.27, 32.1], [0.97, 6.81, 30.65], [5.06, 8.27, 29.19], [0.95, 6.84, 27.64], [5.02, 8.42, 26.24], [5.05, 5.32, 37.85], [0.97, 3.84, 36.41], [5.05, 5.32, 34.98], [0.97, 3.84, 33.54], [5.05, 5.32, 32.1], [0.97, 3.85, 30.66], [5.06, 5.36, 29.21], [0.95, 3.79, 27.85], [4.96, 5.08, 26.37], [5.05, 2.36, 37.85], [0.97, 0.89, 36.41], [5.05, 2.36, 34.98], [0.97, 0.89, 33.54], [5.05, 2.36, 32.1], [0.97, 0.87, 30.66], [5.06, 2.33, 29.26], [0.95, 0.92, 27.75], [5.07, 2.46, 26.11]], "largest_force_eV_per_A": 0.05}, "notes_on_the_results": {"warnings": ["The joined cell has rearranged, moving an atom of Ca in CaAl₄O₇ by 1.3 Å, and another search could end elsewhere."]}, "run_times": ["structure search with the learned potential PET-MAD and D3 (126 atoms): 250 s on 16 vCPUs (AMD EPYC).", "r²SCAN+rVV10 potentials and edges of a bulk crystal in our DFT code (24 atoms): 5 s on 16 vCPUs (AMD EPYC).", "HSE06 band edges of a bulk crystal in our DFT code (24 atoms): 12 s on 16 vCPUs (AMD EPYC).", "r²SCAN+rVV10 relaxation of a slab in our DFT code, 5 runs (54 to 126 atoms): 46 to 3,254 s each on 16 vCPUs (AMD EPYC, Intel Xeon).", "r²SCAN+rVV10 single point of a slab in our DFT code (126 atoms): 280 s on 60 vCPUs (AMD EPYC).", "r²SCAN+rVV10 single point of a slab in our DFT code, 2 runs (54 to 72 atoms): 42 to 236 s each on 16 vCPUs (AMD EPYC, Intel Xeon).", "r²SCAN+rVV10 single point of a slab in our DFT code, with no result as it stopped with an error, 2 runs: 321 to 591 s each on 16 vCPUs (AMD EPYC, Intel Xeon)."]}